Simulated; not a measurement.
{"series": "Reactions of AlH(CH3)2 in the gas: insertion at Al–H", "what_changes": "the other molecule", "about": "These values are gathered from the members' own records, and the series may have further members that aren't given here. A pair of members is compared in the methods that have both. The methods disagree on it if two put it in opposite orders, each by more than any stated margin, and it's otherwise too close to tell if one is within that margin. Signs are counted likewise. A percentage is null where the mean size is within the margin. Agreement between methods doesn't show that they're right.", "quantities": [{"quantity": "the reaction's enthalpy at 298 K, in kJ/mol", "methods_and_checks": ["Single points in def2-TZVPD in PySCF, on ωB97X-D3(BJ) structures (or in a few cases ωB97X-V's) that the learned potential OrbMol-v2 proposed, with harmonic thermal terms. Each is one reaction of free molecules in the gas, which was listed by rule, and the pair may react faster in another way. Against measurements on small molecules, ωB97M-V missed three of our five marks. Its reaction enthalpies are off by 7 kJ/mol on average (8%) in 27 cases with no transition metal, which passed, and by 20 (24%) in 14 with one, which missed. Its 16 rates of abstraction are off threefold on average, which passed. Its 12 other rates are off twentyfold, and their changes between like cases by 106%, which missed. The worst are its only two of transition metals: Ti(NMe2)4 with NH3 is ten million times too slow, for no known reason, and Fe(CO)4 with H2, which changes spin, 20,000 times too fast. Its 20 activation energies are off by 7 kJ/mol (42%), which missed. In that order CCSD(T), which lacks that Ti case, is off by 6%, 16%, elevenfold, eightfold and 21%. Four more cases have no calculated rate. Nearly all the rates are of silanes and germanes, and none is of Mo, W, Ru, Rh or Ir, nor of an exchange between centres, a silylation, an addition to an oxo or a transfer of O."], "members": [{"member": "AlH(CH3)2 + GeH2 → Al(GeH3)(CH3)2", "note": "Its own record has doubts.", "ωB97M-V": -177.4, "PW6B95-D3(BJ)": -183.7, "PBE0-D3(BJ)": -201.9, "r²SCAN-D4": -205.5}, {"member": "AlH(CH3)2 + SiCl2 → Al(SiHCl2)(CH3)2", "note": "Its own record has doubts.", "ωB97M-V": -130.3, "PW6B95-D3(BJ)": -142.8, "PBE0-D3(BJ)": -160.1, "r²SCAN-D4": -157.4}, {"member": "AlH(CH3)2 + SiF2 → Al(SiHF2)(CH3)2", "note": "Its own record has doubts.", "ωB97M-V": -101.8, "PW6B95-D3(BJ)": -119.0, "PBE0-D3(BJ)": -135.2, "r²SCAN-D4": -135.4}, {"member": "AlH(CH3)2 + SiH2 → Al(SiH3)(CH3)2", "note": "Its own record has doubts.", "ωB97M-V": -219.1, "PW6B95-D3(BJ)": -235.8, "PBE0-D3(BJ)": -250.7, "r²SCAN-D4": -253.3}, {"member": "AlH(CH3)2 + SiHCl → Al(SiH2Cl)(CH3)2", "note": "Its own record has doubts.", "ωB97M-V": -176.5, "PW6B95-D3(BJ)": -190.4, "PBE0-D3(BJ)": -206.6, "r²SCAN-D4": -206.6}], "agreement": {"margin": 4.0, "all methods": {"on_each_member's_sign": {"agree": 5, "disagree": 0}, "on_each_pair's_order": {"agree": 9, "disagree": 0, "too_close_to_tell": 1}}, "PW6B95-D3(BJ) against ωB97M-V": {"on_each_member's_sign": {"agree": 5, "disagree": 0}, "on_each_pair's_order": {"agree": 9, "disagree": 0, "too_close_to_tell": 1}, "mean_difference": -13.3, "mean_absolute_difference_as_percent_of_the_mean_size": 8.3, "mean_absolute_difference_in_changes_between_members_as_percent_of_their_mean_size": 9.2}, "PBE0-D3(BJ) against ωB97M-V": {"on_each_member's_sign": {"agree": 5, "disagree": 0}, "on_each_pair's_order": {"agree": 9, "disagree": 0, "too_close_to_tell": 1}, "mean_difference": -29.9, "mean_absolute_difference_as_percent_of_the_mean_size": 18.6, "mean_absolute_difference_in_changes_between_members_as_percent_of_their_mean_size": 7.0}, "r²SCAN-D4 against ωB97M-V": {"on_each_member's_sign": {"agree": 5, "disagree": 0}, "on_each_pair's_order": {"agree": 9, "disagree": 0, "too_close_to_tell": 1}, "mean_difference": -30.6, "mean_absolute_difference_as_percent_of_the_mean_size": 19.0, "mean_absolute_difference_in_changes_between_members_as_percent_of_their_mean_size": 7.0}}}]}